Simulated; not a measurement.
{"what": "One Ar atom of 15 eV hits a free monolayer of h-BN, along the normal, as an ion from a plasma would", "aimed_at": "a point 0.1 Å from the middle of the widest gap between the top atoms", "series": "Other records change one of the energy, the projectile, the angle, the aim and the surface.", "method": "Born–Oppenheimer dynamics on r²SCAN forces from plane-wave PAW DFT in VASP, at a cutoff of 400 eV, with the PAW files B_GW, N_GW_new and Ar_GW, the Γ point, Gaussian smearing of 0.08 eV and no dipole correction. Our script moved the atoms by velocity Verlet, with a varying time step. The slab was relaxed in r²SCAN, to forces of 0.01 eV/Å, and starts at rest, with no thermal or zero-point motion. The Ar arrives as a neutral atom with 15 eV far from the surface, and stands for an ion that has been neutralised on its way in. Atoms over 8.1 Å to the side of the first contact have a weak friction, which takes up what would have spread sideways, unless the projectile has touched them or they're off their sites. Spin-polarised states are tried as atoms come loose. They're also tried every 70 steps while a bond is broken. If a trial's state is lower, and the atom or group that gains the moment is loose, that gets the difference back as motion, having been pulled back by too high a state. Otherwise the difference is lost. Whatever comes clear of the slab is taken out of the cell, and its energy is corrected for the rest of its way by calculating it and the slab apart. The run ends 60 fs after the last atom had 1 eV or was on its way out, or at a limit of time or steps. It goes on for up to 510 fs after the hardest collision while a halogen, or a projectile heavier than He, is driven in and most of the energy is potential, since it may then rebound. If a bond has changed, or the slab has gained or lost an atom, it's then relaxed with its back held, which is a sudden quench.", "surface": "The sheet has the bulk crystal's lattice, and hangs free. The cell is B₇₅N₇₅, over 406 Å², and 0.0 Å thick.", "known_errors": "This is one trajectory, and no yield or mean. The first collision changes smoothly with the aim and the energy, but what leaves and what damage stays can change wholly with a shift of a few tenths of an Å, as a real surface's vibrations would bring. The surface is undamaged, where one under a plasma is soon disordered. The electrons stay in their ground state, so an ion's neutralisation energy and any heating of the electrons are left out. The usual cells' sizes and frictions were tested with the learned potential NEP89 and a ZBL repulsion, on 780 impacts of Ar at 25 to 75 eV on 13 surfaces, against cells of about 800 to 1,500 atoms, which for the amorphous ones were wider but no deeper. The projectile's fate was the same in 97%, and the energy that it kept differed by a mean 0.4% of the impact's. Where either cell lost an atom off its top, both lost as many in about 70%. The counts of broken bonds differed by 28% of their mean. The sheet has no substrate, which would stiffen it, and could catch or send back what passes through. This sort of impact hasn't been checked against measurements.", "depths": "Depths count down from the host's top, which is the highest atom of its own elements in the slab at rest, outside any loose molecule, and are negative above that. Bonds are judged by distance.", "first_atoms_near_the_line_of_flight_in_r²SCAN": [{"atom": "N", "depth_Å": 0.0, "off_the_line_by_Å": 1.35, "bonded_to": "3 B", "its_shortest_bond_Å": 1.44, "Bader_charge_e": -2.22}, {"atom": "B", "depth_Å": 0.0, "off_the_line_by_Å": 1.38, "bonded_to": "3 N", "its_shortest_bond_Å": 1.44, "Bader_charge_e": 2.22}, {"atom": "B", "depth_Å": 0.0, "off_the_line_by_Å": 1.41, "bonded_to": "3 N", "its_shortest_bond_Å": 1.44, "Bader_charge_e": 2.21}, {"atom": "N", "depth_Å": 0.0, "off_the_line_by_Å": 1.48, "bonded_to": "3 B", "its_shortest_bond_Å": 1.44, "Bader_charge_e": -2.21}], "outcome_in_r²SCAN": "The Ar is reflected, and keeps 1.24 eV (8.3% of its energy). Nothing else leaves within 152 fs. No bond is left broken or new.", "the_trajectory_in_r²SCAN": {"fs": 152, "steps": 68, "the_projectile's_greatest_depth_Å": -1.1, "its_closest_approaches_Å": {"B": 2.0, "N": 2.07}, "what_came_clear": [{"what": "Ar", "through": "the top", "clear_after_fs": 93, "kinetic_energy_far_away_eV": 1.24, "degrees_from_the_normal": 4, "turned_by_degrees": 176, "cost_of_the_rest_of_its_way_when_taken_out_eV": 0.04}], "greatest_kinetic_energy_of_one_of_the_slab's_atoms_eV": {"B": {"in_the_trajectory": 1.11, "from_a_head-on_collision_of_two_free_atoms": 10.06}, "N": {"in_the_trajectory": 1.95, "from_a_head-on_collision_of_two_free_atoms": 11.53}}, "where_the_energy_is_at_the_end_eV": {"the_motion_of_all_that_left": 1.24, "the_motion_of_all_that_stayed": 7.17, "potential_energy": 6.17, "taken_up_by_friction": 0.41, "lost_by_the_total's_error": 0.0}, "some_steps": {"columns": ["fs", "the projectile's depth, Å", "its kinetic energy, eV", "its nearest atom, Å", "the slab's kinetic energy, eV", "the potential energy, eV"], "rows": [[1.3, -3.24, 15.02, "N 3.51", 0.0, -0.02], [8.9, -2.59, 14.7, "N 2.92", 0.0, 0.29], [16.6, -1.96, 12.46, "N 2.40", 0.07, 2.45], [26.7, -1.32, 3.98, "B 2.02", 2.13, 8.9], [62.9, -1.54, 1.23, "B 3.18", 6.15, 7.59], [87.6, -2.15, 1.29, "N 3.77", 8.4, 5.24], [129.5, null, null, null, 7.09, 6.35]]}}, "the_hardest_collision": {"about": "The step with the greatest force on the projectile, before anything had left. Its potential energy counts from the slab at rest and the projectile far away, and is a single point in each method on r²SCAN's structures.", "fs": 26.7, "depth_Å": -1.32, "nearest_atom": "B", "distance_Å": 2.02, "r²SCAN_force_eV_per_Å": 18.7, "the_projectile's_kinetic_energy_eV": 3.98, "potential_energy_eV": {"r²SCAN": 8.9, "r²SCAN+rVV10": 8.75, "PBEsol": 8.18, "RPBE": 9.22}, "the_methods'_spread": "1.04 eV, which is 7% of the impact's energy"}, "starting_structure": {"about": "36 atoms at and beneath the first contact, relaxed in r²SCAN. All places are in Cartesian Å, with x and y from the aim, and z from the host's top. The line of flight crosses x = y = 0 at z = 0.00.", "cell": [[18.754, -10.828, 0.0], [0.0, 21.655, 0.0], [0.0, 0.0, 14.0]], "r²SCAN_gap_on_these_k-points_eV": 5.44, "atoms": ["N 1.16 0.69 0.00", "B 1.16 -0.76 0.00", "B -0.09 1.41 0.00", "N -0.09 -1.48 0.00", "N -1.34 0.69 0.00", "B -1.34 -0.76 0.00", "B 2.41 1.41 0.00", "N 2.41 -1.48 0.00", "N -0.09 2.85 0.00", "B -0.09 -2.92 0.00", "B -2.59 1.41 0.00", "N -2.59 -1.48 0.00", "N 3.66 0.69 0.00", "N 2.41 2.85 0.00", "B 3.66 -0.76 0.00", "B 1.16 3.58 0.00", "B 2.41 -2.92 0.00", "B -1.34 3.58 0.00", "N 1.16 -3.64 0.00", "N -2.59 2.85 0.00", "N -1.34 -3.64 0.00", "N -3.84 0.69 0.00", "B -2.59 -2.92 0.00", "B -3.84 -0.76 0.00", "B 4.91 1.41 0.00", "B 3.66 3.58 0.00", "N 4.91 -1.48 0.00", "N 1.16 5.02 0.00", "N 3.66 -3.64 0.00", "N -1.34 5.02 0.00", "B 1.16 -5.09 0.00", "B -3.84 3.58 0.00", "B -1.34 -5.09 0.00", "B -5.09 1.41 0.00", "N -3.84 -3.64 0.00", "N -5.09 -1.48 0.00"]}, "run_times": ["r²SCAN relaxation in VASP (150 atoms): 1,069 s on 32 vCPUs (AMD EPYC).", "single points of a free atom or molecule in VASP, in several spin states (r²SCAN) (1 atoms): 32 s on 16 vCPUs (AMD EPYC).", "a leg of a r²SCAN trajectory in VASP (151 atoms): 4,846 s on 32 vCPUs (Intel Xeon).", "single points in VASP (r²SCAN, r²SCAN+rVV10, PBEsol, RPBE), 2 runs (150 to 151 atoms): 240 to 364 s each on 32 vCPUs (AMD EPYC, Intel Xeon).", "single points of a free atom or molecule in VASP, in several spin states (r²SCAN, r²SCAN+rVV10, PBEsol, RPBE) (1 atoms): 54 s on 16 vCPUs (AMD EPYC).", "r²SCAN single point in VASP, with Bader's charges by critic2 (150 atoms): 297 s on 32 vCPUs (Intel Xeon)."]}